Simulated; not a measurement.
{"formula": "La5Pt6In11", "space_group": "Cmmm", "property": "orbital make-up of the electronic states", "method": {"name": "r²SCAN, with Löwdin's projections of the states", "program": "our DFT code", "known_error": "In our tests on 61 crystals, our DFT code and VASP agreed within 0.05 eV on a centre and 1 point on a share nine times in ten, but another choice of orbitals often changes a share by 10 to 60% of itself, and typically moves a centre by 0.1 eV, or by 0.3 for an early metal's d and 0.7 for a metal's p."}, "notes": ["Our DFT code projects the states on free atoms' orbitals, made orthogonal by Löwdin's method, and our own script averages over energy, so counts and shares are approximate.", "A shell's centre is the mean energy of the middle 80% of its filled states, over all its element's atoms, and its marks are the means around their 10% and 90% points. Its count includes its share of the bonds, so a formally empty shell has one too.", "Energies are from the Fermi level, and states are counted down to −12 eV, or −17 for La 5d, In 5s and In 5p. A shell may have gaps between its marks, so its centre is a mean and needn't be a level. Weight in a distant band can pull a mark far out, and the centre too.", "Densities of states are of both spins, and are converged to about 5%, except beside narrow peaks and in dips. Those at the Fermi level are averaged over about 0.1 eV, so beside a steep edge they take in its tail.", "The rest of the states lies in shells that aren't named, such as most elements' outer s, or in no orbital, as between the atoms. Most metals' empty p shells aren't projected on, so their neighbours' counts and shares take in part of that weight.", "The d shell of La is wide enough to take in part of the neighbours' states, so its weight in the filled states and at the Fermi level can be too high.", "The f shell of La is empty in the free atom, so its count is mixed in from other states, and its weight in the filled states and at the Fermi level depends much on the projection.", "These states are calculated without spin–orbit coupling, which would split In 5p and Pt 5d."], "values": {"filled_shells": {"La 5d": {"electrons_per_atom": 2.1, "centre_eV": -2.77, "lower_mark_eV": -6.4, "upper_mark_eV": -0.5}, "La 4f": {"electrons_per_atom": 0.2, "centre_eV": -1.97, "lower_mark_eV": -4.4, "upper_mark_eV": -0.3}, "Pt 5d": {"electrons_per_atom": 9.0, "centre_eV": -3.56, "lower_mark_eV": -4.9, "upper_mark_eV": -2.2}, "In 5s": {"electrons_per_atom": 1.1, "centre_eV": -6.02, "lower_mark_eV": -8.5, "upper_mark_eV": -2.1}, "In 5p": {"electrons_per_atom": 2.0, "centre_eV": -3.1, "lower_mark_eV": -7.0, "upper_mark_eV": -0.7}}, "states_at_the_fermi_level_per_eV_per_atom": 0.25, "mean_states_per_eV_per_atom_in_ranges_from_the_fermi_level": {"−1.5 to 0 eV": 0.46, "−0.3 to 0 eV": 0.34, "0 to 0.3 eV": 0.3, "0 to 1.5 eV": 0.6}, "shares_at_the_fermi_level_percent": {"In 5p": 35, "La 5d": 29, "Pt 5d": 15, "In 5s": 6, "La 4f": 5, "the rest": 9}, "states_at_the_fermi_level_per_eV_per_atom_of_its_element": {"La 5d": 0.32, "La 4f": 0.057, "Pt 5d": 0.14, "In 5s": 0.032, "In 5p": 0.17}}, "structure": {"cell": {"a": 15.051, "b": 15.106, "c": 4.557}, "sites": [["La", "2a", 0, 0, 0], ["La", "8q", 0.1376, 0.3276, 0.5], ["Pt", "4i", 0, 0.4006, 0], ["Pt", "8q", 0.0905, 0.1371, 0.5], ["In", "2c", 0.5, 0, 0.5], ["In", "4g", 0.3364, 0, 0], ["In", "4h", 0.2054, 0, 0.5], ["In", "4i", 0, 0.2201, 0], ["In", "8p", 0.1962, 0.1562, 0]], "relaxed_in": "r²SCAN", "starting_structure": "a guess, made by putting other elements into another crystal's structure, and relaxing or resizing it with learned potentials"}, "ground_state": {"method": "r²SCAN", "program": "our DFT code", "energy_above_hull_meV_per_atom": 9, "magnetic_order": "none"}, "notes_on_the_results": {"notes": ["Within 1.5 eV of the Fermi level the density of states, per eV and atom and averaged over about 0.1 eV, is highest (1.11) at the upper end of that range. Within 1.5 eV of the Fermi level it is lowest (0.25) at the Fermi level."]}, "run_times": {"this_property": ["Our DFT code, r²SCAN single point with density of states (22 atoms, 128 k-points, 735-point k-mesh for the density of states): 1.8 min on 16 vCPUs (Intel Xeon)."]}}